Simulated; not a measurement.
{"series": "Local modes of an atom on a site of O in β-Ga₂O₃", "what_changes": "the atom, with its charge", "about": "These values are gathered from the members' own records, and the series may have further members that aren't given here. A pair of members is compared in the methods that have both. The methods disagree on it if two put it in opposite orders, each by more than any stated margin, and it's otherwise too close to tell if one is within that margin. Signs are counted likewise. A percentage is null where the mean size is within the margin. Agreement between methods doesn't show that they're right.", "quantities": [{"quantity": "the harmonic wavenumber of the highest local vibrational mode of the defect's light atoms and their neighbours, in cm⁻¹", "methods_and_checks": ["Plane-wave PAW DFT in VASP, by finite displacements, in cells of 64 to 224 sites. Each method relaxes the defect itself, on one fixed lattice. A mode counts as local only outside the host's phonon bands, so a defect with none may still vibrate faster than one whose mode lies in a gap between them. Another method's value is for the mode that is highest in r²SCAN, though it may not be that method's own highest. It's r²SCAN's value times their ratio, which may be from a smaller cell or fewer k-points. A small v is a vacancy. For modes of heavier atoms, r²SCAN passed a check against 45 measured lines in semiconductors, with none in an oxide. It found no mode for one. Its harmonic values of the rest were 2.0% off on average and 9% at worst, and its changes between defects in one host were 8% off, with the right sign in 269 of the 270 that were over 3%. HSE06 was about 2% off, and PBEsol and RPBE 3 to 4% too low."], "members": [{"member": "C_O(+4)", "note": "In r²SCAN it lies 80% above the host's phonon bands. The light atom with the largest share is C (73%), which is nearest to O at 1.28 Å and O at 1.29 Å.", "r²SCAN": 1460.0, "HSE06": 1530.0, "PBEsol": 1443.0, "RPBE": 1529.0}, {"member": "C_O(-1)", "note": "In r²SCAN it lies 11% above the host's phonon bands. The light atom with the largest share is C (90%), which is nearest to Ga at 1.87 Å and Ga at 1.87 Å.", "r²SCAN": 901.0, "HSE06": 902.0, "PBEsol": 880.0, "RPBE": 897.0}, {"member": "C_O(-2)", "note": "In r²SCAN it lies 14% above the host's phonon bands. The light atom with the largest share is C (88%), which is nearest to Ga at 1.86 Å and Ga at 1.92 Å.", "r²SCAN": 926.0, "HSE06": 922.0, "PBEsol": 900.0, "RPBE": 925.0}, {"member": "C_O(0)", "note": "In r²SCAN it lies 2% above the host's phonon bands, but so near them that the longest longitudinal optical waves, which the cell lacks, may reach it. The light atom with the largest share is C (87%), which is nearest to O at 1.62 Å and Ga at 1.93 Å.", "r²SCAN": 829.0, "HSE06": 829.0, "PBEsol": 803.0, "RPBE": 820.0}, {"member": "N_O(+1)", "note": "In r²SCAN no such mode was found."}, {"member": "N_O(+2)", "note": "In r²SCAN it lies 33% above the host's phonon bands. The light atom with the largest share is N (56%), which is nearest to O at 1.37 Å and Ga at 1.95 Å.", "r²SCAN": 1076.0, "HSE06": 1175.0, "PBEsol": 1105.0, "RPBE": 1061.0}, {"member": "N_O(-1)", "note": "In r²SCAN it lies 5% above the host's phonon bands, but so near them that the longest longitudinal optical waves, which the cell lacks, may reach it. The light atom with the largest share is N (74%), which is nearest to Ga at 1.85 Å and Ga at 1.94 Å.", "r²SCAN": 846.0, "HSE06": 844.0, "PBEsol": 818.0, "RPBE": 834.0}, {"member": "N_O(0)", "note": "In r²SCAN no such mode was found."}, {"member": "F_O(+1)", "note": "In r²SCAN no such mode was found."}, {"member": "P_O(+1)", "note": "In r²SCAN no such mode was found."}, {"member": "P_O(-1)", "note": "In r²SCAN no such mode was found."}, {"member": "S_O(+2)", "note": "In r²SCAN no such mode was found."}, {"member": "S_O(0)", "note": "In r²SCAN no such mode was found."}, {"member": "Cl_O(+1)", "note": "In r²SCAN no such mode was found."}], "agreement": {"margin": 10.0, "all methods": {"on_each_member's_sign": {"agree": 6, "disagree": 0}, "on_each_pair's_order": {"agree": 15, "disagree": 0}}, "HSE06 against r²SCAN": {"on_each_member's_sign": {"agree": 6, "disagree": 0}, "on_each_pair's_order": {"agree": 15, "disagree": 0}, "mean_difference": 27.3, "mean_absolute_difference_as_percent_of_the_mean_size": 2.9, "mean_absolute_difference_in_changes_between_members_as_percent_of_their_mean_size": 18.9}, "PBEsol against r²SCAN": {"on_each_member's_sign": {"agree": 6, "disagree": 0}, "on_each_pair's_order": {"agree": 15, "disagree": 0}, "mean_difference": -14.8, "mean_absolute_difference_as_percent_of_the_mean_size": 2.4, "mean_absolute_difference_in_changes_between_members_as_percent_of_their_mean_size": 8.2}, "RPBE against r²SCAN": {"on_each_member's_sign": {"agree": 6, "disagree": 0}, "on_each_pair's_order": {"agree": 15, "disagree": 0}, "mean_difference": 4.67, "mean_absolute_difference_as_percent_of_the_mean_size": 1.8, "mean_absolute_difference_in_changes_between_members_as_percent_of_their_mean_size": 11.8}}}]}